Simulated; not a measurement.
{"series": "Adsorption of the compounds SiX4 on bare NiSi(010), in the setting Pnma, whose b is the shortest axis, beyond DFT", "what_changes": "the ligands", "about": "These values are gathered from the members' own records, and the series may have further members that aren't given here. A pair of members is compared in the methods that have both. The methods disagree on it if two put it in opposite orders, each by more than any stated margin, and it's otherwise too close to tell if one is within that margin. Signs are counted likewise. A percentage is null where the mean size is within the margin. Agreement between methods doesn't show that they're right.", "quantities": [{"quantity": "adsorption energy, in eV", "methods_and_checks": ["Plane-wave PAW DFT, with one adsorbate in a periodic slab's cell. A learned potential proposed the poses, r²SCAN+rVV10 relaxed the best, and the other functionals took its lowest structure, which they relaxed again on metals and left as it was elsewhere, so another form may be lower in them. Each value is for the lowest structure found in which the adsorbate stays whole, counted from the clean slab and the free adsorbate, and is negative for binding. A member that reacted in every start, or in effect in its lowest structure, is missing. Reactions weren't searched for and no barrier was calculated, so a member with no remark on a lower product may be only metastable too. Members can also differ in their cell, as each one's coverage shows, and unlike surfaces in their slab's thickness and in how fully they're ended. The methods beyond DFT are single points on r²SCAN+rVV10's structures. The RPA takes the whole slab and PBEsol's orbitals, and rSE adds renormalised single excitations. A CCSD(T)-corrected value is RPA+rSE's on the slab, or failing that r²SCAN+rVV10's, plus CCSD(T)'s difference from it on a capped cluster."], "members": [{"member": "SiH4", "note": "0.9 per nm²; Si bonded to the surface's Ni at 2.32 Å; counted from a metastable form of the clean slab; the search also met a lower product of a reaction, at -1.75 eV in r²SCAN+rVV10; in r²SCAN+rVV10 its class is unchecked against measurements; in RPA its class is unchecked against measurements", "RPA": -0.46, "r²SCAN+rVV10": -0.95, "rev-vdW-DF2": -0.8, "vdW-DF2": 0.09, "RPBE": -0.2}, {"member": "SiCl4", "note": "0.9 per nm²; Cl bonded to the surface's Ni at 2.33 Å; counted from a metastable form of the clean slab; the search also met a lower product of a reaction, at -2.17 eV in r²SCAN+rVV10; in r²SCAN+rVV10 its class is unchecked against measurements; its own record has a doubt; in RPA its class is unchecked against measurements", "RPA": -0.86, "r²SCAN+rVV10": -1.4, "rev-vdW-DF2": -1.22}], "agreement": {"margin": 0.05, "all methods": {"on_each_member's_sign": {"agree": 1, "disagree": 1}, "on_each_pair's_order": {"agree": 1, "disagree": 0}}, "r²SCAN+rVV10 against RPA": {"on_each_member's_sign": {"agree": 2, "disagree": 0}, "on_each_pair's_order": {"agree": 1, "disagree": 0}, "mean_difference": -0.515, "mean_absolute_difference_as_percent_of_the_mean_size": 78.0, "mean_absolute_difference_in_changes_between_members_as_percent_of_their_mean_size": 12.5}, "rev-vdW-DF2 against RPA": {"on_each_member's_sign": {"agree": 2, "disagree": 0}, "on_each_pair's_order": {"agree": 1, "disagree": 0}, "mean_difference": -0.35, "mean_absolute_difference_as_percent_of_the_mean_size": 53.0, "mean_absolute_difference_in_changes_between_members_as_percent_of_their_mean_size": 5.0}}}]}